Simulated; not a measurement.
{"series": "Diffusion of Ta along the Σ13 (431)[-111] symmetric tilt boundary of metals", "what_changes": "the host", "about": "These values are gathered from the members' own records, and the series may have further members that aren't given here. A pair of members is compared in the methods that have both. The methods disagree on it if two put it in opposite orders, each by more than any stated margin, and it's otherwise too close to tell if one is within that margin. Signs are counted likewise. A percentage is null where the mean size is within the margin. Agreement between methods doesn't show that they're right.", "quantities": [{"quantity": "activation energy in the easiest direction, in eV", "methods_and_checks": ["r²SCAN forms and saddles in the DFT code, from a learned potential's search, with the other methods as single points on those structures, scaled to their own lattices. They're at 0 K, with one defect in a small periodic cell. Each activation energy counts from the lowest state in its own cell, so a boundary that binds the mover can have a higher one than the crystal and still carry more. H, B, C, N and O were made to travel only as interstitials. This sort missed its lab check, of activation energies in metals. Differences between guests in one metal were off by 0.41 eV, or 148% of their measured size. Differences between metals' self-diffusion were off by 0.50 eV, or 54% of their measured size. Most guests' measurements are of the triple product, which includes segregation, and were compared with the route's top over the guest in the perfect crystal. The median of three of our higher-energy boundaries stood for a polycrystal. Each was taken in its easiest direction, though a real polycrystal needs the harder ones too."], "members": [{"member": "Cu (fcc)", "note": "For Ta in place of Cu, with one Cu vacancy, at the boundary: its highest hop along [-111] moves 4 atoms at once, by 9.1 Å in all, in a cell only 9.8 Å wide, so its barrier may depend on that width.", "r²SCAN": 1.81, "PBEsol": 1.92, "RPBE": 1.6}, {"member": "Mo (bcc)", "r²SCAN": 3.43, "PBEsol": 3.35, "RPBE": 3.19}], "agreement": {"margin": 0.05, "all methods": {"on_each_member's_sign": {"agree": 2, "disagree": 0}, "on_each_pair's_order": {"agree": 1, "disagree": 0}}, "PBEsol against r²SCAN": {"on_each_member's_sign": {"agree": 2, "disagree": 0}, "on_each_pair's_order": {"agree": 1, "disagree": 0}, "mean_difference": 0.015, "mean_absolute_difference_as_percent_of_the_mean_size": 3.6, "mean_absolute_difference_in_changes_between_members_as_percent_of_their_mean_size": 11.7}, "RPBE against r²SCAN": {"on_each_member's_sign": {"agree": 2, "disagree": 0}, "on_each_pair's_order": {"agree": 1, "disagree": 0}, "mean_difference": -0.225, "mean_absolute_difference_as_percent_of_the_mean_size": 8.6, "mean_absolute_difference_in_changes_between_members_as_percent_of_their_mean_size": 1.9}}}, {"quantity": "segregation energy of the lowest state, in eV (negative where it's bound)", "methods_and_checks": ["r²SCAN forms and saddles in the DFT code, from a learned potential's search, with the other methods as single points on those structures, scaled to their own lattices. They're at 0 K, with one defect in a small periodic cell. Each activation energy counts from the lowest state in its own cell, so a boundary that binds the mover can have a higher one than the crystal and still carry more. H, B, C, N and O were made to travel only as interstitials. This sort missed its lab check, of activation energies in metals. Differences between guests in one metal were off by 0.41 eV, or 148% of their measured size. Differences between metals' self-diffusion were off by 0.50 eV, or 54% of their measured size. Most guests' measurements are of the triple product, which includes segregation, and were compared with the route's top over the guest in the perfect crystal. The median of three of our higher-energy boundaries stood for a polycrystal. Each was taken in its easiest direction, though a real polycrystal needs the harder ones too."], "members": [{"member": "Cu (fcc)", "note": "For Ta in place of Cu, with one Cu vacancy, at the boundary: its highest hop along [-111] moves 4 atoms at once, by 9.1 Å in all, in a cell only 9.8 Å wide, so its barrier may depend on that width.", "r²SCAN": -0.8, "PBEsol": -0.82, "RPBE": -0.57}, {"member": "Mo (bcc)", "r²SCAN": -0.2, "PBEsol": -0.21, "RPBE": -0.2}], "agreement": {"margin": 0.05, "all methods": {"on_each_member's_sign": {"agree": 2, "disagree": 0}, "on_each_pair's_order": {"agree": 1, "disagree": 0}}, "PBEsol against r²SCAN": {"on_each_member's_sign": {"agree": 2, "disagree": 0}, "on_each_pair's_order": {"agree": 1, "disagree": 0}, "mean_difference": -0.015, "mean_absolute_difference_as_percent_of_the_mean_size": 3.0, "mean_absolute_difference_in_changes_between_members_as_percent_of_their_mean_size": 1.7}, "RPBE against r²SCAN": {"on_each_member's_sign": {"agree": 2, "disagree": 0}, "on_each_pair's_order": {"agree": 1, "disagree": 0}, "mean_difference": 0.115, "mean_absolute_difference_as_percent_of_the_mean_size": 23.0, "mean_absolute_difference_in_changes_between_members_as_percent_of_their_mean_size": 38.3}}}, {"quantity": "activation energy in the easiest direction less the perfect crystal's, in eV", "methods_and_checks": ["r²SCAN forms and saddles in the DFT code, from a learned potential's search, with the other methods as single points on those structures, scaled to their own lattices. They're at 0 K, with one defect in a small periodic cell. Each activation energy counts from the lowest state in its own cell, so a boundary that binds the mover can have a higher one than the crystal and still carry more. H, B, C, N and O were made to travel only as interstitials. This sort missed its lab check, of activation energies in metals. Differences between guests in one metal were off by 0.41 eV, or 148% of their measured size. Differences between metals' self-diffusion were off by 0.50 eV, or 54% of their measured size. Most guests' measurements are of the triple product, which includes segregation, and were compared with the route's top over the guest in the perfect crystal. The median of three of our higher-energy boundaries stood for a polycrystal. Each was taken in its easiest direction, though a real polycrystal needs the harder ones too."], "members": [{"member": "Cu (fcc)", "note": "For Ta in place of Cu, with one Cu vacancy, at the boundary: its highest hop along [-111] moves 4 atoms at once, by 9.1 Å in all, in a cell only 9.8 Å wide, so its barrier may depend on that width.", "r²SCAN": -0.07, "PBEsol": -0.05, "RPBE": -0.16}, {"member": "Mo (bcc)", "r²SCAN": -1.06, "PBEsol": -0.95, "RPBE": -0.83}], "agreement": {"margin": 0.05, "all methods": {"on_each_member's_sign": {"agree": 1, "disagree": 0, "too_close_to_tell": 1}, "on_each_pair's_order": {"agree": 1, "disagree": 0}}, "PBEsol against r²SCAN": {"on_each_member's_sign": {"agree": 1, "disagree": 0, "too_close_to_tell": 1}, "on_each_pair's_order": {"agree": 1, "disagree": 0}, "mean_difference": 0.065, "mean_absolute_difference_as_percent_of_the_mean_size": 11.5, "mean_absolute_difference_in_changes_between_members_as_percent_of_their_mean_size": 9.1}, "RPBE against r²SCAN": {"on_each_member's_sign": {"agree": 2, "disagree": 0}, "on_each_pair's_order": {"agree": 1, "disagree": 0}, "mean_difference": 0.07, "mean_absolute_difference_as_percent_of_the_mean_size": 28.3, "mean_absolute_difference_in_changes_between_members_as_percent_of_their_mean_size": 32.3}}}, {"quantity": "activation energy of that mover's dilute flux in the easiest direction less the perfect crystal's, in eV (with the segregation energy counted)", "methods_and_checks": ["r²SCAN forms and saddles in the DFT code, from a learned potential's search, with the other methods as single points on those structures, scaled to their own lattices. They're at 0 K, with one defect in a small periodic cell. Each activation energy counts from the lowest state in its own cell, so a boundary that binds the mover can have a higher one than the crystal and still carry more. H, B, C, N and O were made to travel only as interstitials. This sort missed its lab check, of activation energies in metals. Differences between guests in one metal were off by 0.41 eV, or 148% of their measured size. Differences between metals' self-diffusion were off by 0.50 eV, or 54% of their measured size. Most guests' measurements are of the triple product, which includes segregation, and were compared with the route's top over the guest in the perfect crystal. The median of three of our higher-energy boundaries stood for a polycrystal. Each was taken in its easiest direction, though a real polycrystal needs the harder ones too."], "members": [{"member": "Cu (fcc)", "note": "For Ta in place of Cu, with one Cu vacancy, at the boundary: its highest hop along [-111] moves 4 atoms at once, by 9.1 Å in all, in a cell only 9.8 Å wide, so its barrier may depend on that width.", "r²SCAN": -0.88, "PBEsol": -0.87, "RPBE": -0.73}, {"member": "Mo (bcc)", "r²SCAN": -1.26, "PBEsol": -1.16, "RPBE": -1.03}], "agreement": {"margin": 0.05, "all methods": {"on_each_member's_sign": {"agree": 2, "disagree": 0}, "on_each_pair's_order": {"agree": 1, "disagree": 0}}, "PBEsol against r²SCAN": {"on_each_member's_sign": {"agree": 2, "disagree": 0}, "on_each_pair's_order": {"agree": 1, "disagree": 0}, "mean_difference": 0.055, "mean_absolute_difference_as_percent_of_the_mean_size": 5.1, "mean_absolute_difference_in_changes_between_members_as_percent_of_their_mean_size": 23.7}, "RPBE against r²SCAN": {"on_each_member's_sign": {"agree": 2, "disagree": 0}, "on_each_pair's_order": {"agree": 1, "disagree": 0}, "mean_difference": 0.19, "mean_absolute_difference_as_percent_of_the_mean_size": 17.8, "mean_absolute_difference_in_changes_between_members_as_percent_of_their_mean_size": 21.1}}}]}